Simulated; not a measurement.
{"formula": "Cs4OF2", "space_group": "Pbam", "property": "Bader charges", "method": {"name": "r²SCAN+rVV10, with Bader's analysis of the density", "program": "our DFT code", "known_error": "In our tests on over 100 crystals, our DFT code's and VASP's mean charges of an element differed by 0.01 e in the median, and by about 0.3 e at most, in perchlorates, where our DFT code's match a calculation with all the electrons."}, "notes": ["A Bader charge is not an oxidation state: in a salt it's usually smaller, and in an alloy it also counts how the atoms share the space.", "Our own script averages the atoms' charges, and gives any maximum of the density on a bond between two like atoms of a non-metal or metalloid to those atoms.", "The remaining notes are on the crystal's structure and ground state.", "The gap in r²SCAN+rVV10 is typically 20 to 30% too narrow, by our tests."], "caution": "The crystal's structure or ground state is in some doubt; see the notes after the results.", "values": {"mean_charges_e": {"Cs": 0.81, "O": -1.44, "F": -0.89}, "mean_basin_volumes_Å3": {"Cs": 35.2, "O": 18.5, "F": 18.2}}, "structure": {"cell": {"a": 7.493, "b": 12.502, "c": 4.236}, "sites": [["Cs", "4g", 0.1221, 0.2097, 0], ["Cs", "4h", 0.2496, 0.9619, 0.5], ["O", "2a", 0, 0, 0], ["F", "4h", 0.0966, 0.6858, 0.5]], "relaxed_in": "r²SCAN+rVV10", "starting_structure": "a guess, made by putting other elements into another crystal's structure, and relaxing or resizing it with learned potentials"}, "ground_state": {"method": "r²SCAN+rVV10", "program": "our DFT code", "energy_above_hull_meV_per_atom": 4, "magnetic_order": "none"}, "notes_on_the_results": {"notes": ["The remaining notes are on the crystal's structure and ground state.", "Learned potentials relaxed some other structures of this formula and put them higher, and DFT didn't calculate them, so one may still be lower."]}, "run_times": {"this_property": ["Our DFT code, r²SCAN+rVV10 single point with Bader charges (14 atoms, 135 k-points): 7 s on 16 vCPUs (AMD EPYC)."]}}